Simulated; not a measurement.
{"title": "Br dissolved in TiC, between its sites and at its vacancies", "series": ["Br in conducting carbides, at vacancies", "Br in conducting carbides, between the sites", "Light impurities in TiC, at C vacancies", "Light impurities in TiC, at Ti vacancies", "Light impurities in TiC, between the sites"], "method": "Plane-wave PAW DFT in VASP 6.6.1, in a neutral periodic cell of the ideal crystal, of fixed size, with no spin–orbit coupling. The supercells have no spin, though PBEsol tested the guest's main structures for a moment. The learned potentials PET-OMat-S 1.0 and PET-MAD-S 1.6 proposed structures and shaped the optimiser's steps, and give none of the values. r²SCAN relaxed them with quicker settings: a coarse 2×2×2 k-mesh, a smearing of 0.2 eV, a cutoff of 400 eV, and softer PAW datasets, some with fewer semicore shells. Those also gave the guest's force constants, by central differences with the host held still. Its final energies are single points at 500 eV, with the recommended or harder datasets, on a 5×5×5 mesh in the coarse mesh's density (Harris's energy), extrapolated from a smearing of 0.1 eV to none. For those each structure was given any symmetry that it had within 0.1 Å, and stretched to those datasets' lattice, which was relaxed at 800 eV. r²SCAN+rVV10, PBEsol and RPBE gave single points at those structures on the coarse mesh, stretched to each one's own lattice (for r²SCAN+rVV10 only to first order, by the pressure), and take r²SCAN's correction for the mesh and its force constants. Each relaxed its own gases and elements.", "search": "Each potential relaxed the guest from starts all over the crystal and within 2.8 Å of each vacancy, and shook the lowest forms. Forms with a neighbour of another element in the vacancy, and the guest at that neighbour's site, were also sought. r²SCAN screened the unlike low ones by single points, and relaxed the likeliest. A lower form can be missed, and the guest meets no other defect or guest. Twenty random cases were searched again, harder and from another seed but with the same potentials. They gave no lower interstitial, and one trap that was 0.04 eV lower. ", "definitions": "A solution energy is that of putting one guest atom in the crystal, in the lowest form found, and is positive where that costs energy. It's static unless it has the zero-point energies, of the guest and the gas alone. At a vacancy the guest may take the empty site or lie beside it, and the removed atom joins its own pure element (diamond; hexagonal close-packed Ti), so those energies are lower in a crystal that is poor in that element, and the sites are not for one equilibrium. A binding energy is that gained when an interstitial guest meets a vacancy that is already there. A solubility is the guests per host atom in equilibrium with 1 bar of each named gas, for an ideal gas and guests that don't meet. Above about −2 it only says how far the guest's activity must fall for the solution to be dilute, and any compound that the guest forms with the host would cap it. Values at a temperature count the guest's own harmonic vibrations and its equivalent places, but not the host's vibrations, expansion, melting or changes of phase, which can be worth a decade or two. A relaxation volume is the defect's swelling of the crystal at a fixed shape: the rise in the cell's pressure times its volume, over the bulk modulus for an even scaling of the perfect crystal. A free crystal's can differ much where the crystal is anisotropic or its atoms shift under pressure, and a small one even in sign. The strain energy is roughly what the even swelling would release, and hasn't been taken off.", "known_errors": "We found no sound measurement for this sort of guest and host, so these values are unchecked. In tests, a still finer mesh moved solution and binding energies by up to 0.07 eV (6%) in eight cases, harder datasets at 600 eV by up to 0.04 eV (1%) in six, and a self-consistent density moved five solution energies by up to 0.03 eV (1%). Seventeen metals' vacancies were within 3% of a second program's. The fine mesh's own correction can be 0.6 eV (20 to 60%), so the other methods, which borrow it, aren't wholly independent. The cell's size wasn't tested. Relaxation volumes come from the coarse mesh, and were up to 12% off for five interstitials, and probably about 20% for copper's vacancy, though one doubtful test gave 50%.", "doubts": ["Some of these results are doubtful; see the notes after them."], "host": {"name": "TiC", "structure": "rock salt", "space_group": "Fm-3m (225)", "r²SCAN lattice constants, Å": [4.333, 4.333, 4.333], "r²SCAN bulk modulus, under a uniform stretch with no relaxation, GPa": 262, "supercell": "128 sites, about 12 Å or more from their images", "formation energy, eV per atom": {"r²SCAN": -1.03, "r²SCAN+rVV10": -1.05, "PBEsol": -0.92, "RPBE": -0.87}, "r²SCAN mean Bader charges, e": {"Ti": 1.76, "C": -1.76}}, "forms": {"as an interstitial": {"solution energy, eV": {"from Br₂ gas": {"static": {"r²SCAN": 5.88, "r²SCAN+rVV10": 5.79, "PBEsol": 5.36, "RPBE": 5.95}, "with zero-point energies": {"r²SCAN": 5.92, "r²SCAN+rVV10": 5.83, "PBEsol": 5.4, "RPBE": 5.99}}, "from HBr, leaving H₂": {"static": {"r²SCAN": 6.42, "r²SCAN+rVV10": 6.32, "PBEsol": 5.89, "RPBE": 6.43}, "with zero-point energies": {"r²SCAN": 6.45, "r²SCAN+rVV10": 6.34, "PBEsol": 5.91, "RPBE": 6.46}}}, "agreement": "r²SCAN, r²SCAN+rVV10, PBEsol and RPBE put the static solution energy from Br₂ gas from 5.36 to 5.95 eV, a spread of 10% of r²SCAN's value.", "log₁₀ of the solubility in this form": {"under Br₂": {"100 °C": {"r²SCAN": -83.9, "r²SCAN+rVV10": -82.5, "PBEsol": -77.0, "RPBE": -84.8}, "400 °C": {"r²SCAN": -48.2, "r²SCAN+rVV10": -47.5, "PBEsol": -44.5, "RPBE": -48.7}, "800 °C": {"r²SCAN": -31.6, "r²SCAN+rVV10": -31.1, "PBEsol": -29.3, "RPBE": -31.9}}, "under HBr and H₂": {"100 °C": {"r²SCAN": -91.5, "r²SCAN+rVV10": -90.1, "PBEsol": -84.5, "RPBE": -91.7}, "400 °C": {"r²SCAN": -52.7, "r²SCAN+rVV10": -51.9, "PBEsol": -48.9, "RPBE": -52.7}, "800 °C": {"r²SCAN": -34.5, "r²SCAN+rVV10": -34.0, "PBEsol": -32.2, "RPBE": -34.6}}}, "r²SCAN's lowest form": {"form": "The guest is on a site of C, 0.07 Å from its centre. An atom of C (2.9 Å from the guest) lies off the sites, or shares one.", "guest's nearest atoms' distances, Å": {"Ti": [2.41, 2.41, 2.42, 2.43, 2.43, 2.44], "C": [2.88, 2.92, 2.92, 3.07, 3.07, 3.1, 3.1, 3.11, 3.12, 3.12, 3.12, 3.13, 3.13]}, "guest's Bader charge, e": -0.74, "guest's Bader volume, Å³": 17.0, "quanta of the guest's vibrations, meV": [31, 33, 34], "relaxation volume, Å³": 22.9, "strain energy of the fixed cell, eV": 0.33, "atoms around the guest (x y z from it, Å)": "Ti 0.00 -2.41 -0.14; Ti 2.41 0.00 -0.14; Ti -2.42 0.02 -0.07; Ti -0.33 0.33 2.38; Ti -0.02 2.42 -0.07; Ti -0.02 0.02 -2.44; C 1.05 -1.05 2.46; C 2.02 -0.11 2.10; C 0.11 -2.02 2.10; C 2.15 2.18 -0.05; C -2.18 -2.15 -0.05; C -0.02 -2.16 -2.23; C 2.16 0.02 -2.23; C 2.20 -2.20 -0.10; C -0.05 2.29 2.12; C -2.29 0.05 2.12; C -2.20 2.20 -0.07; C -2.19 0.02 -2.23; C -0.02 2.19 -2.23"}, "other low forms": [{"static energy over that form, eV": {"r²SCAN": 0.01, "r²SCAN+rVV10": -0.01, "PBEsol": -0.17, "RPBE": -0.01}, "in r²SCAN": {"form": "The guest is on a site of C, 0.06 Å from its centre. An atom of C (3.5 Å from the guest) lies off the sites, or shares one.", "guest's nearest atoms' distances, Å": {"Ti": [2.4, 2.4, 2.41, 2.41, 2.42, 2.43], "C": [3.02, 3.02, 3.06, 3.06, 3.08, 3.08, 3.09, 3.09, 3.09, 3.11, 3.12, 3.12]}, "guest's Bader charge, e": -0.75, "guest's Bader volume, Å³": 17.1, "quanta of the guest's vibrations, meV": [31, 34, 34], "relaxation volume, Å³": 21.2, "strain energy of the fixed cell, eV": 0.28, "atoms around the guest (x y z from it, Å)": "Ti 0.01 -2.40 -0.10; Ti 2.40 -0.01 -0.10; Ti -2.41 0.01 -0.05; Ti -0.01 2.41 -0.05; Ti -0.16 0.16 2.41; Ti -0.02 0.02 -2.43; C 2.06 -0.17 2.20; C 0.17 -2.06 2.20; C 2.16 2.17 -0.04; C -2.17 -2.16 -0.04; C -0.03 2.22 2.13; C -2.22 0.03 2.13; C -2.19 2.19 -0.05; C -0.02 -2.16 -2.22; C 2.16 0.02 -2.22; C 2.20 -2.20 -0.14; C -2.19 0.01 -2.22; C -0.01 2.19 -2.22; C 1.31 -1.31 2.94"}}]}, "at the C vacancy": {"lone vacancy's formation energy, eV": {"r²SCAN": 0.85, "r²SCAN+rVV10": 0.93, "PBEsol": 0.69, "RPBE": 0.52}, "solution energy, with the making of the vacancy, eV": {"from Br₂ gas": {"static": {"r²SCAN": 2.63, "r²SCAN+rVV10": 2.48, "PBEsol": 2.45, "RPBE": 3.04}, "with zero-point energies": {"r²SCAN": 2.67, "r²SCAN+rVV10": 2.52, "PBEsol": 2.49, "RPBE": 3.08}}, "from HBr, leaving H₂": {"static": {"r²SCAN": 3.17, "r²SCAN+rVV10": 3.01, "PBEsol": 2.98, "RPBE": 3.52}, "with zero-point energies": {"r²SCAN": 3.2, "r²SCAN+rVV10": 3.04, "PBEsol": 3.0, "RPBE": 3.54}}}, "binding energy, eV": {"static": {"r²SCAN": 4.11, "r²SCAN+rVV10": 4.24, "PBEsol": 3.59, "RPBE": 3.44}, "with zero-point energies": {"r²SCAN": 4.1, "r²SCAN+rVV10": 4.24, "PBEsol": 3.59, "RPBE": 3.44}}, "agreement": "r²SCAN, r²SCAN+rVV10, PBEsol and RPBE put the static binding energy from 3.44 to 4.24 eV, a spread of 19% of r²SCAN's value.", "log₁₀ of the vacancies per host atom that would trap half of the guests": {"100 °C": {"r²SCAN": -54.1, "r²SCAN+rVV10": -55.9, "PBEsol": -47.4, "RPBE": -45.1}, "400 °C": {"r²SCAN": -29.4, "r²SCAN+rVV10": -30.3, "PBEsol": -25.8, "RPBE": -24.4}, "800 °C": {"r²SCAN": -17.9, "r²SCAN+rVV10": -18.5, "PBEsol": -15.7, "RPBE": -14.8}}, "in r²SCAN": {"form": "The guest is on a site of C, 0.0 Å from its centre.", "guest's nearest atoms' distances, Å": {"Ti": [2.4, 2.4, 2.4, 2.4, 2.4, 2.4], "C": [3.08, 3.08, 3.08, 3.08, 3.08, 3.08, 3.08, 3.08, 3.08, 3.08, 3.08, 3.08]}, "guest's Bader charge, e": -0.75, "guest's Bader volume, Å³": 16.9, "quanta of the guest's vibrations, meV": [34, 34, 34], "relaxation volume, Å³": 13.9, "strain energy of the fixed cell, eV": 0.12, "atoms around the guest (x y z from it, Å)": "Ti -2.40 0.00 0.00; Ti 0.00 -2.40 0.00; Ti 0.00 0.00 2.40; Ti 0.00 0.00 -2.40; Ti 0.00 2.40 0.00; Ti 2.40 0.00 0.00; C 0.00 2.18 2.18; C 0.00 -2.18 -2.18; C 2.18 0.00 2.18; C 2.18 -2.18 0.00; C -2.18 0.00 -2.18; C -2.18 2.18 0.00; C 2.18 2.18 0.00; C 2.18 0.00 -2.18; C 0.00 2.18 -2.18; C -2.18 -2.18 0.00; C -2.18 0.00 2.18; C 0.00 -2.18 2.18"}}, "at the Ti vacancy": {"lone vacancy's formation energy, eV": {"r²SCAN": 6.5, "r²SCAN+rVV10": 6.71, "PBEsol": 5.8, "RPBE": 5.32}, "solution energy, with the making of the vacancy, eV": {"from Br₂ gas": {"static": {"r²SCAN": 8.11, "r²SCAN+rVV10": 8.04, "PBEsol": 7.62, "RPBE": 7.88}, "with zero-point energies": {"r²SCAN": 8.15, "r²SCAN+rVV10": 8.07, "PBEsol": 7.66, "RPBE": 7.92}}, "from HBr, leaving H₂": {"static": {"r²SCAN": 8.65, "r²SCAN+rVV10": 8.57, "PBEsol": 8.15, "RPBE": 8.36}, "with zero-point energies": {"r²SCAN": 8.67, "r²SCAN+rVV10": 8.59, "PBEsol": 8.17, "RPBE": 8.38}}}, "binding energy, eV": {"static": {"r²SCAN": 4.27, "r²SCAN+rVV10": 4.46, "PBEsol": 3.53, "RPBE": 3.4}, "with zero-point energies": {"r²SCAN": 4.28, "r²SCAN+rVV10": 4.46, "PBEsol": 3.54, "RPBE": 3.4}}, "agreement": "r²SCAN, r²SCAN+rVV10, PBEsol and RPBE put the static binding energy from 3.40 to 4.46 eV, a spread of 25% of r²SCAN's value.", "log₁₀ of the vacancies per host atom that would trap half of the guests": {"100 °C": {"r²SCAN": -57.1, "r²SCAN+rVV10": -59.6, "PBEsol": -47.4, "RPBE": -45.3}, "400 °C": {"r²SCAN": -31.4, "r²SCAN+rVV10": -32.8, "PBEsol": -26.1, "RPBE": -24.8}, "800 °C": {"r²SCAN": -19.4, "r²SCAN+rVV10": -20.3, "PBEsol": -16.2, "RPBE": -15.3}}, "the lone vacancy, in r²SCAN": "Its lowest form found isn't the plain one. Sites with no atom of their own within 0.7 Å: Ti (0.0 Å from the emptied site), C (2.2 Å from the emptied site), C (2.2 Å from the emptied site). An atom of C (0.8 Å from the emptied site) lies off the sites, or shares one. An atom of C (0.8 Å from the emptied site) lies off the sites, or shares one.", "in r²SCAN": {"form": "The guest is on a site of C, 0.28 Å from its centre. Site with no atom of its own within 0.7 Å: Ti (1.9 Å from the guest). An atom of C (2.7 Å from the guest) lies off the sites, or shares one.", "guest's nearest atoms' distances, Å": {"Ti": [2.39, 2.39, 2.4, 2.4, 2.55], "C": [2.69, 2.77, 2.77, 2.95, 2.95, 3.07, 3.09, 3.09]}, "guest's Bader charge, e": -0.65, "guest's Bader volume, Å³": 17.6, "quanta of the guest's vibrations, meV": [22, 35, 35], "relaxation volume, Å³": 10.2, "strain energy of the fixed cell, eV": 0.07, "atoms around the guest (x y z from it, Å)": "Ti 0.26 2.38 0.02; Ti 0.26 -0.02 -2.38; Ti 0.31 -0.03 2.38; Ti 0.31 -2.38 0.03; Ti 2.55 -0.01 0.01; C -2.52 -0.67 0.67; C -1.95 -0.10 1.96; C -1.95 -1.96 0.10; C -1.87 2.28 0.03; C -1.87 -0.03 -2.28; C 0.27 2.16 -2.16; C 0.27 2.15 2.20; C 0.27 -2.20 -2.15; C 0.28 -2.21 2.21; C 2.44 -0.02 -2.15; C 2.44 2.15 0.02; C 2.43 -2.19 0.02; C 2.43 -0.02 2.19"}}}, "notes_on_the_results": {"doubts": ["In the lowest interstitial at least one of the host's atoms has left its own site, which may take a high barrier. The values assume that such an atom stays near, though it may go off altogether and leave the guest with a vacancy.", "The fixed cell holds 0.33 eV of strain with the lowest interstitial, and in a larger one its energy would probably be lower by half of that or more."]}, "run_times": ["a perfect crystal, relaxed in r²SCAN in VASP, 4 runs (2 atoms): 58 to 251 s each on 32 vCPUs (AMD EPYC).", "a perfect crystal, relaxed in PBEsol in VASP, 3 runs (2 atoms): 49 to 151 s each on 32 vCPUs (AMD EPYC, Intel Xeon).", "a perfect crystal, relaxed in RPBE in VASP, 3 runs (2 atoms): 35 to 138 s each on 32 vCPUs (AMD EPYC, Intel Xeon).", "a perfect crystal, relaxed in r²SCAN+rVV10 in VASP, 3 runs (2 atoms): 68 to 262 s each on 32 vCPUs (AMD EPYC, Intel Xeon).", "a reference gas, relaxed in r²SCAN in VASP, with its vibrations, 3 runs (2 atoms): 171 to 225 s each on 16 vCPUs (AMD EPYC).", "a reference gas, relaxed in PBEsol in VASP, with its vibrations, 3 runs (2 atoms): 78 to 195 s each on 16 vCPUs (AMD EPYC).", "a reference gas, relaxed in RPBE in VASP, with its vibrations, 3 runs (2 atoms): 80 to 177 s each on 16 vCPUs (AMD EPYC).", "a reference gas, relaxed in r²SCAN+rVV10 in VASP, with its vibrations, 3 runs (2 atoms): 389 to 766 s each on 16 vCPUs (AMD EPYC).", "single points in r²SCAN and r²SCAN+rVV10 in VASP, with Bader charges by critic2, and r²SCAN's levels on the fine mesh, 10 runs (127 to 129 atoms): 2,193 to 11,327 s each on 32 vCPUs (AMD EPYC, Intel Xeon).", "a PBEsol single point in VASP, on the coarse mesh, 10 runs (127 to 129 atoms): 646 to 1,393 s each on 16 vCPUs (AMD EPYC, Intel Xeon).", "a RPBE single point in VASP, on the coarse mesh, 10 runs (127 to 129 atoms): 756 to 3,554 s each on 16 vCPUs (AMD EPYC, Intel Xeon).", "a search for forms and paths with the learned potential PET-OMat-S 1.0, which only proposes structures (129 atoms): 3,412 s on 8 vCPUs (Intel Xeon).", "a search for forms and paths with the learned potential PET-MAD-S 1.6, which only proposes structures (129 atoms): 4,181 s on 8 vCPUs (Intel Xeon).", "the choice of the next runs, with any further paths from the learned potential PET-OMat-S 1.0, 12 runs: 14 to 437 s each on 4 vCPUs (AMD EPYC).", "a r²SCAN single point in VASP, to screen a proposed structure, 97 runs (127 to 129 atoms): 460 to 1,770 s each on 16 vCPUs (AMD EPYC, Intel Xeon).", "a r²SCAN relaxation in VASP, with the guest's force constants, 6 runs (128 to 129 atoms): 1,492 to 5,929 s each on 32 vCPUs (AMD EPYC, Intel Xeon).", "a r²SCAN search for a saddle in VASP, with the guest's force constants and a descent to its ends, 5 runs (129 atoms): 3,774 to 19,862 s each on 32 vCPUs (AMD EPYC).", "PBEsol single points in VASP, with and without spin, 4 runs (128 to 129 atoms): 1,250 to 2,722 s each on 16 vCPUs (AMD EPYC, Intel Xeon).", "a search for single sites' forms with the learned potential PET-MAD-S 1.6, which only proposes structures, 2 runs (127 atoms): 496 to 520 s each on 4 vCPUs (AMD EPYC).", "a search for single sites' forms with the learned potential PET-OMat-S 1.0, which only proposes structures, 2 runs (127 atoms): 304 to 370 s each on 4 vCPUs (AMD EPYC).", "a r²SCAN relaxation in VASP, 2 runs (127 atoms): 1,000 to 1,546 s each on 32 vCPUs (AMD EPYC, Intel Xeon).", "a search for the guest's forms at a vacancy with the learned potential PET-OMat-S 1.0, which only proposes structures, 4 runs (128 atoms): 146 to 252 s each on 8 vCPUs (AMD EPYC, Intel Xeon).", "a search for the guest's forms at a vacancy with the learned potential PET-MAD-S 1.6, which only proposes structures, 2 runs (128 atoms): 218 to 452 s each on 8 vCPUs (AMD EPYC, Intel Xeon)."]}